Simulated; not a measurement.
{"material": "Pmn2₁ AgCd₂GaS₄(100) on P2₁/c PrCuS₂(001)", "family": "junctions of semiconductors and insulators", "design": {"substrate": "PrCuS2", "film": "AgCd2GaS4", "fit": 1}, "method": "One abrupt interface between two stoichiometric slabs in vacuum, at 0 K, with the film strained to the substrate. Indices are on the axes of each space group's standard setting. Each crystal was relaxed beforehand in r²SCAN+rVV10 in VASP. The learned potential PET-MAD ranked its faces and endings, and with D3 chose the arrangement, and but for magnetic metals and some other magnets set the film's thinning and inner displacements and each slab's far face, which DFT holds as they are. r²SCAN+rVV10 in our DFT code (PAW, 480 eV, dipole correction) relaxed up to 6 Å on each side of the interface, and the same atoms of each slab alone, for up to three pairs of endings. The values are those of the pair with the highest work of separation less the cost of its two cuts, which is the potential's less what the bare slabs gain in DFT. Band edges are those of the unstrained bulk crystals in HSE06, plus any spin–orbit shift from r²SCAN in VASP, lined up by the atoms' potentials in each slab's middle, and followed to the interface along any field there.", "check_against_measurements": {"summary": "The valence offsets were compared with published measurements on 103 pairs, whatever face was measured, and the conduction offsets on 40, many of them derived from measured gaps. They were 0.91 and 0.93 eV off (root mean square). Half of the valence offsets were within 0.38 eV, but 19 missed by over 1 eV, and the worst by 3.9 eV. Sorted afterwards, those with a face that is said to be made neutral by a partly filled plane, or with a warning of a field, did no better than predicting no change, and those with a gap of over 6 eV were about 1.2 eV off. The work and the dipole are unchecked. About a fifth of the library was added after this comparison: most of its magnets, ordered alloys and semimetals, every crystal of over 24 atoms, and those with Pr, Nd or a noble gas.", "properties": {"valence offset": {"bar": "missed, with a mean error in a change of 0.92 eV, against a bar of 0.35 and 1.76 for predicting no change", "least_change_taken_as_resolved": "0.95 eV"}, "conduction offset": {"bar": "missed, with a mean error in a change of 0.70 eV, against a bar of 0.35 and 1.42 for predicting no change", "least_change_taken_as_resolved": "0.95 eV"}}}, "warnings": ["The 4f electrons of Pr are held in the core, as for a trivalent atom, by pslibrary's PAW files with an added f projector that was set by agreement with VASP.", "In real PrCuS₂, 4f levels can lie inside this gap, which may then be narrower, and neither code has them.", "Nothing tests how far the two crystals would react in time, or whether this interface could be grown. Other faces, endings or oxygen contents can give very different values."], "caution": "Some of these results are doubtful; see the notes after them.", "substrate": {"formula": "PrCuS2", "space_group": "P2_1/c", "lattice_lengths_A": [6.531, 7.22, 6.86], "face": "(001)", "cells_in_the_ending": 1, "outer_planes_before_relaxing": "S, Cu at 0.4 Å, PrS at 1.4 Å, PrS at 2.0 Å (the cut goes through a plane of S₂, and leaves it partly filled, with S)", "on_the_relaxed_bare_face": "each element's outermost atom lies at a depth of 0.0 Å for S, 1.3 Å for Pr and 1.4 Å for Cu", "hse06_gap_eV": 2.06, "r2scan_rvv10_gap_without_spin_orbit_coupling_eV": 1.37, "spin_orbit_coupling_included": true, "bare_ionisation_energy_eV": 5.7, "bare_electron_affinity_eV": 3.65}, "film": {"formula": "AgCd2GaS4", "space_group": "Pmn2_1", "lattice_lengths_A": [8.135, 6.902, 6.609], "face": "(100)", "cells_in_the_ending": 1, "outer_planes_before_relaxing": "AgGaS₂, Cd₂S₂ at 2.0 Å", "on_the_relaxed_bare_face": "each element's outermost atom lies at a depth of 0.0 Å for S, 0.7 Å for Ag, 0.7 Å for Ga and 2.0 Å for Cd", "note": "The lattice lengths are the unstrained crystal's, and the bare levels the strained film's.", "hse06_gap_eV": 2.23, "r2scan_rvv10_gap_without_spin_orbit_coupling_eV": 1.56, "spin_orbit_coupling_included": true, "bare_ionisation_energy_eV": 6.65, "bare_electron_affinity_eV": 4.42}, "fit": "1 cell of AgCd₂GaS₄(100) on 1 of PrCuS₂(001), with [001] along [100], in 47.2 Å² and 104 atoms; the film is strained by +4.6% and −1.2% in the plane and −2.0% along its normal", "values": {"valence_offset_eV": -0.7, "conduction_offset_eV": -0.53, "work_of_separation_J_per_m2": 1.03, "shortest_distance_across_A": 2.29, "interface_dipole_eV": 0.24, "alignment": "staggered (type II), with the lower conduction edge in AgCd₂GaS₄ and the higher valence edge in PrCuS₂"}, "standard_errors": {}, "definitions": {"valence_offset_eV": "The film's valence edge less the substrate's.", "conduction_offset_eV": "The film's conduction edge less the substrate's.", "work_of_separation_J_per_m2": "The energy to part the interface into two relaxed slabs, with the film still strained.", "shortest_distance_across_A": "The shortest distance between an atom of the substrate and one of the film.", "interface_dipole_eV": "How far joining raises the film's levels against the substrate's, from where a common vacuum level puts them."}, "search": ["the learned potential PET-MAD, with D3's dispersion, relaxed 64 placings of 2 pairs of endings, and has a work of separation of 1.05 J/m² for this one", "PrCuS₂ ends, before relaxing and in one cell of its face, in S, Cu at 0.4 Å, PrS at 1.4 Å, PrS at 2.0 Å (the cut goes through a plane of S₂, and leaves it partly filled, with S)", "AgCd₂GaS₄ ends, before relaxing and in one cell of its face, in AgGaS₂, Cd₂S₂ at 2.0 Å", "the potential has no spin, and was given La in place of Pr"], "other_endings": ["in the same DFT with AgCd₂GaS₄ ending in Cd₂S₂, AgGaS₂ at 2.2 Å, which ranks 0.15 J/m² behind: valence offset −0.76 eV, conduction offset −0.59 eV, dipole +0.12 eV and work of separation 0.88 J/m², with a bare ionisation energy of 6.58 eV for AgCd₂GaS₄ and Cd–S nearest across (its joined cell's furthest atom, of Cu, moved 1.27 Å; less sure, for a rearranged joined cell)"], "bonding": "shortest distance across 2.29 Å (Ga–S, the film's atom first); contacts within 1.17 times their covalent radii and 0.7 Å of both atoms' shortest: Ga–S 2.1 per nm² at 2.29 Å, S–Pr 4.2 per nm² at 2.87–3.12 Å", "structure": {"cell_A": [[6.531, 0.0, 0.0], [0.0, 7.22, 0.0], [0.0, 0.0, 60.48]], "symbols": "S Cu Pr S S Pr Cu S S Cu Pr S S Pr Cu S S Cu Pr S S Pr Cu S S Cu Pr S S Pr Cu S S Cu Pr S S Pr Cu S S Cu Pr S S Pr Cu S S Cu Pr S S Pr Cu S S Cd Cd S Ag Ga S S S Cd Cd S Ag Ga S S S Cd Cd S Ag Ga S S S Cd Cd S Ag Ga S S S Cd Cd S Ag Ga S S S Cd Cd S Ag Ga S S", "substrate_atoms": 56, "positions_from_the_learned_potential_A": [[2.63, 5.13, 6.5], [0.99, 4.7, 8.04], [1.93, 0.25, 7.84], [5.86, 6.45, 8.1], [0.26, 2.62, 8.28], [4.34, 4.12, 8.48], [5.65, 1.13, 9.59], [3.43, 1.68, 9.75], [2.26, 5.59, 9.93], [0.0, 6.05, 10.32], [1.39, 3.19, 11.24], [5.31, 4.44, 11.47], [6.41, 0.83, 11.82], [3.81, 6.86, 11.97], [5.18, 2.47, 12.93], [2.95, 1.98, 13.32], [1.79, 5.24, 13.33], [6.09, 4.75, 13.72], [0.94, 0.38, 14.67], [4.85, 6.39, 14.85], [5.95, 2.78, 15.19], [3.33, 3.99, 15.38], [4.71, 1.14, 16.33], [2.48, 1.63, 16.71], [1.32, 5.59, 16.73], [5.62, 6.08, 17.11], [0.46, 3.23, 18.06], [4.38, 4.44, 18.25], [5.47, 0.83, 18.59], [2.86, 6.84, 18.77], [4.23, 2.47, 19.73], [2.0, 1.98, 20.11], [0.84, 5.24, 20.12], [5.14, 4.75, 20.51], [6.52, 0.38, 21.46], [3.9, 6.39, 21.65], [5.0, 2.78, 21.99], [2.38, 3.99, 22.17], [3.76, 1.14, 23.12], [1.53, 1.63, 23.51], [0.37, 5.59, 23.52], [4.67, 6.08, 23.91], [6.06, 3.25, 24.91], [3.45, 4.43, 25.01], [4.56, 0.82, 25.35], [1.92, 6.83, 25.59], [3.31, 2.44, 26.47], [1.04, 1.98, 26.98], [6.48, 5.31, 27.14], [4.28, 4.72, 27.18], [5.53, 0.41, 28.58], [3.06, 6.27, 28.34], [4.14, 2.86, 28.66], [1.56, 3.99, 29.08], [2.47, 1.18, 28.64], [1.03, 1.44, 30.39], [1.53, 0.92, 53.98], [2.34, 3.0, 53.07], [5.82, 1.23, 53.12], [4.77, 3.51, 53.43], [2.08, 0.03, 51.69], [5.48, 4.63, 51.59], [4.67, 6.81, 51.59], [1.24, 4.73, 51.61], [4.74, 3.54, 49.69], [5.44, 1.06, 49.64], [2.19, 3.63, 49.53], [1.46, 1.15, 49.47], [5.39, 4.85, 47.59], [2.16, 0.03, 47.6], [1.42, 5.06, 47.59], [4.44, 0.01, 47.6], [1.46, 1.15, 45.73], [2.18, 3.61, 45.65], [5.45, 1.1, 45.55], [4.72, 3.56, 45.48], [2.13, 7.08, 43.6], [5.43, 4.68, 43.61], [4.68, 6.87, 43.61], [1.18, 4.7, 43.61], [4.72, 3.56, 41.74], [5.44, 1.1, 41.66], [2.18, 3.61, 41.56], [1.45, 1.15, 41.49], [5.39, 4.85, 39.62], [2.16, 0.03, 39.62], [1.42, 5.06, 39.62], [4.44, 0.01, 39.62], [1.46, 1.15, 37.75], [2.18, 3.61, 37.67], [5.45, 1.1, 37.58], [4.72, 3.56, 37.5], [2.25, 6.92, 35.84], [5.45, 4.67, 35.64], [4.77, 6.87, 35.58], [1.19, 4.66, 35.61], [4.73, 3.57, 33.74], [5.53, 1.11, 33.58], [2.18, 3.58, 33.56], [1.54, 1.13, 33.79], [5.48, 5.35, 32.15], [2.19, 0.13, 31.86], [1.43, 5.18, 31.7], [4.42, 0.24, 31.46]], "relaxed_positions_A": [[2.63, 5.13, 6.5], [0.99, 4.7, 8.04], [1.93, 0.25, 7.84], [5.86, 6.45, 8.1], [0.26, 2.62, 8.28], [4.34, 4.12, 8.48], [5.65, 1.13, 9.59], [3.43, 1.68, 9.75], [2.26, 5.59, 9.93], [0.0, 6.05, 10.32], [1.39, 3.19, 11.24], [5.31, 4.44, 11.47], [6.41, 0.83, 11.82], [3.81, 6.86, 11.97], [5.18, 2.47, 12.93], [2.95, 1.98, 13.32], [1.79, 5.24, 13.33], [6.09, 4.75, 13.72], [0.94, 0.38, 14.67], [4.85, 6.39, 14.85], [5.95, 2.78, 15.19], [3.33, 3.99, 15.38], [4.71, 1.14, 16.33], [2.48, 1.63, 16.71], [1.32, 5.59, 16.73], [5.62, 6.08, 17.11], [0.46, 3.23, 18.06], [4.38, 4.44, 18.25], [5.47, 0.83, 18.59], [2.86, 6.84, 18.77], [4.23, 2.47, 19.73], [2.0, 1.98, 20.11], [0.84, 5.24, 20.12], [5.14, 4.75, 20.51], [6.52, 0.38, 21.46], [3.9, 6.39, 21.65], [5.0, 2.78, 21.99], [2.38, 3.99, 22.17], [3.76, 1.14, 23.12], [1.53, 1.63, 23.51], [0.37, 5.59, 23.52], [4.67, 6.08, 23.91], [6.05, 3.25, 24.86], [3.44, 4.43, 24.97], [4.56, 0.81, 25.36], [1.93, 6.83, 25.59], [3.33, 2.44, 26.48], [1.02, 1.99, 26.93], [6.48, 5.31, 27.1], [4.28, 4.71, 27.17], [5.52, 0.44, 28.47], [3.06, 6.26, 28.31], [4.14, 2.88, 28.66], [1.57, 3.98, 29.01], [2.49, 1.16, 28.61], [0.99, 1.43, 30.32], [1.54, 0.9, 53.93], [2.36, 2.99, 53.02], [5.83, 1.22, 53.08], [4.78, 3.5, 53.39], [2.09, 0.01, 51.64], [5.49, 4.61, 51.54], [4.68, 6.79, 51.54], [1.25, 4.71, 51.56], [4.75, 3.52, 49.65], [5.45, 1.05, 49.6], [2.2, 3.62, 49.49], [1.47, 1.13, 49.42], [5.41, 4.83, 47.55], [2.18, 0.01, 47.55], [1.43, 5.05, 47.55], [4.46, -0.01, 47.55], [1.47, 1.13, 45.68], [2.2, 3.6, 45.6], [5.46, 1.08, 45.51], [4.74, 3.54, 45.43], [2.14, 7.06, 43.56], [5.44, 4.66, 43.56], [4.69, 6.85, 43.56], [1.19, 4.68, 43.56], [4.74, 3.54, 41.69], [5.46, 1.08, 41.62], [2.2, 3.6, 41.52], [1.47, 1.14, 41.44], [5.41, 4.83, 39.57], [2.18, 0.01, 39.57], [1.43, 5.05, 39.57], [4.46, -0.01, 39.58], [1.47, 1.13, 37.71], [2.2, 3.6, 37.63], [5.46, 1.08, 37.53], [4.74, 3.54, 37.45], [2.25, 6.94, 35.75], [5.46, 4.66, 35.6], [4.77, 6.86, 35.53], [1.2, 4.66, 35.57], [4.72, 3.57, 33.71], [5.51, 1.09, 33.51], [2.16, 3.56, 33.5], [1.52, 1.11, 33.72], [5.45, 5.32, 32.08], [2.16, 0.1, 31.78], [1.4, 5.15, 31.63], [4.41, 0.22, 31.38]], "largest_force_eV_per_A": 0.043}, "notes_on_the_results": {"warnings": ["PrCuS₂'s bare levels, and so the dipole, are those of its partly filled plane, and may be far from a real surface's. So may the line-up, where the crystals hardly bond.", "The joined cell has rearranged, moving an atom of Cu in PrCuS₂ by 1.3 Å, and another search could end elsewhere."]}, "run_times": ["structure search with the learned potential PET-MAD and D3 (104 atoms): 176 s on 16 vCPUs (Intel Xeon).", "r²SCAN+rVV10 potentials and edges of a bulk crystal in our DFT code, 2 runs (16 atoms): 10 to 13 s each on 16 vCPUs (AMD EPYC).", "HSE06 band edges of a bulk crystal in our DFT code (16 atoms): 38 s on 16 vCPUs (Intel Xeon).", "HSE06 band edges of a bulk crystal in our DFT code (16 atoms): 14 s on 16 vCPUs (AMD EPYC).", "r²SCAN+rVV10 relaxation of a slab in our DFT code, 5 runs (48 to 104 atoms): 39 to 357 s each on 16 vCPUs (AMD EPYC, Intel Xeon).", "r²SCAN+rVV10 single point of a slab in our DFT code, 5 runs (48 to 104 atoms): 32 to 189 s each on 16 vCPUs (AMD EPYC, Intel Xeon)."]}